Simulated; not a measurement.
{"material": "Pm-3m HoRh(111) on P6₃/mmc MoS₂(0001)", "family": "metals on semiconductors and insulators", "design": {"substrate": "MoS2", "film": "HoRh", "fit": 1}, "method": "One abrupt interface between two stoichiometric slabs in vacuum, at 0 K, with the film strained to the substrate. Indices are on the axes of each space group's standard setting. Each crystal was relaxed beforehand in r²SCAN+rVV10 in VASP. The learned potential PET-MAD ranked its faces and endings, and with D3 chose the arrangement, and but for magnetic metals and some other magnets set the film's thinning and inner displacements and each slab's far face, which DFT holds as they are. r²SCAN+rVV10 in our DFT code (PAW, 480 eV, dipole correction) relaxed up to 6 Å on each side of the interface, and the same atoms of each slab alone, for up to three pairs of endings. The values are those of the pair with the highest work of separation less the cost of its two cuts, which is the potential's less what the bare slabs gain in DFT. Band edges are those of the unstrained bulk crystals in HSE06, plus any spin–orbit shift from r²SCAN in VASP, lined up by the atoms' potentials in each slab's middle, and followed to the interface along any field there.", "check_against_measurements": {"summary": "The barriers were compared with published measurements on 249 pairs, whatever face was measured and with a pair's two barriers related by its measured gap, and were 0.45 eV off for electrons and 0.53 for holes (root mean square), with the largest misses on wide gaps. Their differences between two substrates under one metal beat predicting none, though for electrons only narrowly without the gaps of over 5 eV, but those between two metals on one substrate didn't: they were 0.44 eV off against 0.38, though 70% of those measured at 0.2 eV or more had the right sign. The works were compared with those of 62 pairs, mostly from liquid drops on ceramics or glass and then raised by 28% (the median by which the solid metals' calculated surface energies exceed their liquids' measured surface tensions), and were 0.76 J/m² too high on average, most of all on nitrides, SiC and diamond, and their differences were worse than predicting none (1.04 against 0.54 J/m²). The dipole is unchecked. Where two metals' barriers were calculated to differ by 0.65 eV or more, the measured difference was typically a third of that, so a ranking of metals is the calculation's, and may not hold in real contacts. The 25 electron barriers that were calculated at 0.6 eV or less, with 1.5 eV or more for holes, were 0.5 eV too low on average. About a fifth of the library was added after this comparison: most of its magnets, ordered alloys and semimetals, every crystal of over 24 atoms, and those with Pr, Nd or a noble gas. Eleven electron barriers with those metals, seven of them Cr's, were then 0.77 eV off, or 0.43 without Cr on BN, which was 2.2 eV too low. Three more were stopped unfinished.", "properties": {"electron barrier": {"bar": "missed, with an error in a change of substrate of 0.63 eV, against a bar of 0.40 and 1.31 for predicting no change", "least_change_taken_as_resolved": "0.65 eV"}, "hole barrier": {"bar": "missed, with an error in a change of substrate of 0.80 eV, against a bar of 0.40 and 1.71 for predicting no change", "least_change_taken_as_resolved": "0.8 eV"}}, "failed": {"a barrier's change between two metals on one substrate": "an error of 0.44 eV, against a bar of 0.40 and 0.38 for predicting no change", "work of separation": "an error in a change of 1.04 J/m², against a bar of 0.45 and 0.54 for predicting no change"}}, "known_limit": "Against measurements of liquid metals on crystals with a gap, this method's works of separation did worse than predicting no change. They are those of ideal, clean faces, and can be many times the measured ones, above all on diamond, SiC and nitrides. Where our DFT code holds a lanthanide's 4f shell in the core, it uses pslibrary's PAW files with an added f projector. That projector was set by agreement with VASP, so a repeat in VASP isn't wholly independent.", "warnings": ["The 4f electrons of Ho are held in the core, as for a trivalent atom, by pslibrary's PAW files with an added f projector that was set by agreement with VASP.", "Nothing tests how far the two crystals would react in time, or whether this interface could be grown. Other faces, endings or oxygen contents can give very different values."], "substrate": {"formula": "MoS2", "space_group": "P6_3/mmc", "lattice_lengths_A": [3.175, 3.175, 12.402], "face": "(0001)", "cells_in_the_ending": 1, "outer_planes_before_relaxing": "S, Mo at 1.6 Å", "on_the_relaxed_bare_face": "each element's outermost atom lies at a depth of 0.0 Å for S and 1.6 Å for Mo", "hse06_gap_eV": 1.45, "r2scan_rvv10_gap_without_spin_orbit_coupling_eV": 1.01, "spin_orbit_coupling_included": true, "bare_ionisation_energy_eV": 5.73, "bare_electron_affinity_eV": 4.29}, "film": {"formula": "HoRh", "space_group": "Pm-3m", "lattice_lengths_A": [3.374, 3.374, 3.374], "face": "(111)", "cells_in_the_ending": 1, "outer_planes_before_relaxing": "Rh, Ho at 1.0 Å, Rh at 1.9 Å, Ho at 2.9 Å", "on_the_relaxed_bare_face": "each element's outermost atom lies at a depth of 0.0 Å for Rh and 0.4 Å for Ho", "note": "The lattice lengths are the unstrained crystal's, and the bare levels the strained film's.", "bare_work_function_eV": 4.03}, "fit": "3 cells of HoRh(111) on 7 of MoS₂(0001), with [11-2] along [5-4-10], in 61.1 Å² and 120 atoms; the film is strained by +1.6% and +1.6% in the plane and −1.4% along its normal", "values": {"electron_barrier_eV": 0.47, "hole_barrier_eV": 0.98, "work_of_separation_J_per_m2": 1.44, "shortest_distance_across_A": 2.3, "interface_dipole_eV": -0.72}, "standard_errors": {}, "definitions": {"electron_barrier_eV": "The substrate's conduction edge less the Fermi level.", "hole_barrier_eV": "The Fermi level less the substrate's valence edge.", "work_of_separation_J_per_m2": "The energy to part the interface into two relaxed slabs, with the film still strained.", "shortest_distance_across_A": "The shortest distance between an atom of the substrate and one of the film.", "interface_dipole_eV": "How far joining raises the film's levels against the substrate's, from where a common vacuum level puts them."}, "search": ["the learned potential PET-MAD, with D3's dispersion, relaxed 32 placings of 2 pairs of endings, and has a work of separation of 1.70 J/m² for this one", "MoS₂ ends, before relaxing and in one cell of its face, in S, Mo at 1.6 Å", "HoRh ends, before relaxing and in one cell of its face, in Rh, Ho at 1.0 Å, Rh at 1.9 Å, Ho at 2.9 Å", "the potential has no spin, and was given Y in place of Ho"], "other_endings": ["in the same DFT with HoRh ending in Ho, Rh at 1.0 Å, Ho at 1.9 Å, Rh at 2.9 Å, which ranks 0.45 J/m² behind: electron barrier 0.40 eV, hole barrier 1.04 eV, dipole −1.87 eV and work of separation 0.97 J/m², with a bare work function of 2.82 eV for HoRh and Ho–S nearest across (its joined cell's furthest atom, of Ho, moved 0.40 Å)"], "bonding": "shortest distance across 2.30 Å (Rh–S, the film's atom first); contacts within 1.17 times their covalent radii and 0.7 Å of both atoms' shortest: Rh–S 9.8 per nm² at 2.30–2.68 Å, Ho–S 6.5 per nm² at 2.76–3.02 Å", "structure": {"cell_A": [[-1.587, 8.248, 0.0], [-6.35, -5.499, 0.0], [0.0, 0.0, 48.0]], "symbols": "S Mo S S Mo S S Mo S S Mo S S Mo S S Mo S S Mo S S Mo S S Mo S S Mo S S Mo S S Mo S S Mo S S Mo S S Mo S S Mo S S Mo S S Mo S S Mo S S Mo S S Mo S S Mo S S Mo S S Mo S S Mo S S Mo S S Mo S S Mo S Ho Rh Ho Rh Ho Rh Ho Rh Ho Rh Ho Rh Ho Rh Ho Rh Ho Rh Ho Rh Ho Rh Ho Rh Ho Rh Ho Rh Ho Rh Ho Rh Ho Rh Ho Rh", "substrate_atoms": 84, "positions_from_the_learned_potential_A": [[-3.18, -1.83, 7.03], [-4.76, -0.92, 8.59], [-3.18, -1.83, 10.14], [-4.76, -0.92, 13.19], [-3.17, -1.83, 14.75], [-4.76, -0.92, 16.3], [-3.17, -1.83, 19.39], [-4.76, -0.92, 20.95], [-3.17, -1.83, 22.51], [-4.73, -0.91, 25.49], [-3.16, -1.86, 27.05], [-4.74, -0.93, 28.61], [-4.76, 0.92, 7.03], [-6.35, 1.83, 8.59], [-4.76, 0.92, 10.14], [-6.35, 1.83, 13.19], [-4.76, 0.92, 14.75], [-6.35, 1.83, 16.3], [-4.76, 0.92, 19.39], [-6.35, 1.83, 20.95], [-4.76, 0.92, 22.51], [-6.34, 1.85, 25.48], [-4.78, 0.93, 27.05], [-6.38, 1.83, 28.66], [-1.59, 0.92, 7.03], [-3.18, 1.83, 8.59], [-1.59, 0.92, 10.14], [-3.17, 1.83, 13.19], [-1.59, 0.92, 14.75], [-3.17, 1.83, 16.3], [-1.59, 0.92, 19.39], [-3.17, 1.83, 20.95], [-1.59, 0.92, 22.51], [-3.17, 1.82, 25.49], [-1.55, 0.93, 27.05], [-3.18, 1.83, 28.61], [-3.18, 3.67, 7.03], [-4.76, 4.58, 8.59], [-3.18, 3.67, 10.14], [-4.76, 4.58, 13.19], [-3.17, 3.67, 14.75], [-4.76, 4.58, 16.3], [-3.17, 3.67, 19.39], [-4.76, 4.58, 20.95], [-3.17, 3.67, 22.51], [-4.76, 4.58, 25.48], [-3.19, 3.66, 27.02], [-4.72, 4.55, 28.66], [-6.35, 3.67, 7.03], [-6.35, -3.67, 8.59], [-6.35, 3.67, 10.14], [-6.35, -3.67, 13.19], [-6.35, 3.67, 14.75], [-6.35, -3.67, 16.3], [-6.35, 3.67, 19.39], [-6.35, -3.67, 20.95], [-6.35, 3.67, 22.51], [-6.32, -3.68, 25.48], [-6.34, 3.66, 27.07], [-6.32, -3.62, 28.66], [-6.35, -1.83, 7.03], [-1.59, 4.58, 8.59], [-6.35, -1.83, 10.14], [-1.59, 4.58, 13.19], [-6.35, -1.83, 14.75], [-1.59, 4.58, 16.3], [-6.35, -1.83, 19.39], [-1.59, 4.58, 20.95], [-6.35, -1.83, 22.51], [-1.58, 4.58, 25.47], [-6.32, -1.85, 27.02], [-1.58, 4.58, 28.52], [-1.59, 6.42, 7.03], [-1.59, -0.92, 8.59], [-1.59, 6.42, 10.14], [-1.59, -0.92, 13.19], [-1.59, 6.42, 14.75], [-1.59, -0.92, 16.3], [-1.59, 6.42, 19.39], [-1.59, -0.92, 20.95], [-1.59, 6.42, 22.51], [-1.58, -0.9, 25.49], [-1.57, 6.44, 27.02], [-1.57, -0.9, 28.62], [-1.01, 1.86, 40.97], [-6.3, 3.69, 39.94], [-2.06, 7.35, 39.05], [-1.0, 1.85, 38.16], [-6.29, 3.69, 37.11], [-2.06, 7.35, 36.17], [-1.0, 1.86, 35.16], [-6.29, 3.68, 34.16], [-2.07, 7.4, 33.25], [-0.99, 1.87, 32.33], [-6.31, 3.69, 31.0], [-1.93, 7.22, 30.59], [-4.18, 5.52, 40.97], [-1.53, 4.6, 39.94], [-3.65, 2.77, 39.05], [-4.18, 5.52, 38.16], [-1.53, 4.6, 37.11], [-3.65, 2.77, 36.17], [-4.17, 5.51, 35.16], [-1.53, 4.6, 34.23], [-3.68, 2.74, 33.25], [-4.17, 5.49, 32.32], [-1.53, 4.6, 31.29], [-3.63, 2.96, 30.6], [-5.77, 0.94, 40.97], [-3.12, 0.02, 39.94], [-5.24, -1.81, 39.05], [-5.76, 0.94, 38.16], [-3.12, 0.02, 37.11], [-5.24, -1.81, 36.17], [-5.77, 0.94, 35.16], [-3.12, 0.02, 34.13], [-5.19, -1.82, 33.26], [-5.8, 0.95, 32.32], [-3.12, 0.02, 31.06], [-5.41, -1.87, 30.62]], "relaxed_positions_A": [[-3.18, -1.83, 7.03], [-4.76, -0.92, 8.59], [-3.18, -1.83, 10.14], [-4.76, -0.92, 13.19], [-3.17, -1.83, 14.75], [-4.76, -0.92, 16.3], [-3.17, -1.83, 19.39], [-4.76, -0.92, 20.95], [-3.17, -1.83, 22.51], [-4.74, -0.9, 25.56], [-3.17, -1.85, 27.11], [-4.74, -0.92, 28.69], [-4.76, 0.92, 7.03], [-6.35, 1.83, 8.59], [-4.76, 0.92, 10.14], [-6.35, 1.83, 13.19], [-4.76, 0.92, 14.75], [-6.35, 1.83, 16.3], [-4.76, 0.92, 19.39], [-6.35, 1.83, 20.95], [-4.76, 0.92, 22.51], [-6.34, 1.86, 25.55], [-4.77, 0.94, 27.1], [-6.38, 1.83, 28.74], [-1.59, 0.92, 7.03], [-3.18, 1.83, 8.59], [-1.59, 0.92, 10.14], [-3.17, 1.83, 13.19], [-1.59, 0.92, 14.75], [-3.17, 1.83, 16.3], [-1.59, 0.92, 19.39], [-3.17, 1.83, 20.95], [-1.59, 0.92, 22.51], [-3.16, 1.82, 25.56], [-1.55, 0.93, 27.11], [-3.18, 1.83, 28.69], [-3.18, 3.67, 7.03], [-4.76, 4.58, 8.59], [-3.18, 3.67, 10.14], [-4.76, 4.58, 13.19], [-3.17, 3.67, 14.75], [-4.76, 4.58, 16.3], [-3.17, 3.67, 19.39], [-4.76, 4.58, 20.95], [-3.17, 3.67, 22.51], [-4.77, 4.58, 25.55], [-3.17, 3.66, 27.08], [-4.72, 4.56, 28.73], [-6.35, 3.67, 7.03], [-6.35, -3.67, 8.59], [-6.35, 3.67, 10.14], [-6.35, -3.67, 13.19], [-6.35, 3.67, 14.75], [-6.35, -3.67, 16.3], [-6.35, 3.67, 19.39], [-6.35, -3.67, 20.95], [-6.35, 3.67, 22.51], [-6.33, -3.67, 25.55], [-6.34, 3.67, 27.14], [-6.33, -3.62, 28.74], [-6.35, -1.83, 7.03], [-1.59, 4.58, 8.59], [-6.35, -1.83, 10.14], [-1.59, 4.58, 13.19], [-6.35, -1.83, 14.75], [-1.59, 4.58, 16.3], [-6.35, -1.83, 19.39], [-1.59, 4.58, 20.95], [-6.35, -1.83, 22.51], [-1.58, 4.59, 25.52], [-6.33, -1.83, 27.08], [-1.57, 4.58, 28.59], [-1.59, 6.42, 7.03], [-1.59, -0.92, 8.59], [-1.59, 6.42, 10.14], [-1.59, -0.92, 13.19], [-1.59, 6.42, 14.75], [-1.59, -0.92, 16.3], [-1.59, 6.42, 19.39], [-1.59, -0.92, 20.95], [-1.59, 6.42, 22.51], [-1.59, -0.9, 25.56], [-1.57, 6.43, 27.08], [-1.56, -0.9, 28.69], [-1.01, 1.85, 40.9], [-6.3, 3.67, 39.88], [-2.06, 7.34, 38.98], [-1.0, 1.84, 38.1], [-6.29, 3.67, 37.04], [-2.06, 7.34, 36.1], [-1.0, 1.86, 35.13], [-6.3, 3.67, 34.15], [-2.09, 7.39, 33.27], [-1.0, 1.87, 32.33], [-6.31, 3.68, 31.12], [-1.9, 7.2, 30.63], [-4.18, 5.51, 40.9], [-1.53, 4.59, 39.88], [-3.65, 2.76, 38.98], [-4.18, 5.51, 38.1], [-1.53, 4.59, 37.04], [-3.65, 2.76, 36.1], [-4.17, 5.5, 35.13], [-1.53, 4.59, 34.23], [-3.68, 2.74, 33.27], [-4.18, 5.5, 32.33], [-1.55, 4.6, 31.35], [-3.63, 3.01, 30.62], [-5.77, 0.93, 40.9], [-3.12, 0.01, 39.88], [-5.24, -1.82, 38.98], [-5.77, 0.92, 38.1], [-3.12, 0.01, 37.04], [-5.24, -1.82, 36.1], [-5.78, 0.92, 35.13], [-3.12, 0.01, 34.1], [-5.21, -1.83, 33.27], [-5.8, 0.94, 32.33], [-3.15, 0.01, 31.16], [-5.48, -1.92, 30.63]], "largest_force_eV_per_A": 0.044}, "run_times": ["structure search with the learned potential PET-MAD and D3 (120 atoms): 167 s on 16 vCPUs (AMD EPYC).", "r²SCAN+rVV10 potentials and edges of a bulk crystal in our DFT code (6 atoms): 5 s on 16 vCPUs (Intel Xeon).", "HSE06 band edges of a bulk crystal in our DFT code (6 atoms): 6 s on 16 vCPUs (AMD EPYC).", "r²SCAN+rVV10 relaxation of a slab in our DFT code, 5 runs (36 to 120 atoms): 41 to 289 s each on 16 vCPUs (Intel Xeon).", "r²SCAN+rVV10 single point of a slab in our DFT code, 2 runs (120 atoms): 359 to 513 s each on 60 vCPUs (Intel Xeon).", "r²SCAN+rVV10 single point of a slab in our DFT code, 3 runs (36 to 84 atoms): 69 to 298 s each on 16 vCPUs (Intel Xeon)."]}